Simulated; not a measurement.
{"formula": "SrNi4Sb2", "space_group": "R-3m", "property": "Bader charges", "method": {"name": "r²SCAN, with Bader's analysis of the density", "program": "our DFT code", "known_error": "In our tests on over 100 crystals, our DFT code's and VASP's mean charges of an element differed by 0.01 e in the median, and by about 0.3 e at most, in perchlorates, where our DFT code's match a calculation with all the electrons."}, "notes": ["Sites are numbered by element in the order of the structure's list, and are given only where an element's atoms differ by 0.05 e or more.", "A Bader charge is not an oxidation state: in a salt it's usually smaller, and in an alloy it also counts how the atoms share the space.", "Our own script averages the atoms' charges, and gives any maximum of the density on a bond between two like atoms of a non-metal or metalloid to those atoms.", "Electrons between the atoms, as in an electride, count as an atom's unless the density has a maximum there.", "The values leave out spin–orbit coupling."], "values": {"mean_charges_e": {"Sr": 1.35, "Ni": -0.13, "Sb": -0.42}, "charges_of_unlike_sites_e": {"Ni1": -0.04, "Ni2": -0.21}, "mean_basin_volumes_Å3": {"Sr": 20.0, "Ni": 12.8, "Sb": 27.2}}, "structure": {"cell": {"a": 4.151, "c": 25.258}, "sites": [["Sr", "3a", 0, 0, 0], ["Ni", "6c", 0, 0, 0.1447], ["Ni", "6c", 0, 0, 0.4522], ["Sb", "6c", 0, 0, 0.244]], "relaxed_in": "r²SCAN", "starting_structure": "a guess, made by putting other elements into a known structure and scaling its cell"}, "ground_state": {"method": "r²SCAN", "program": "our DFT code", "energy_above_hull_meV_per_atom": 34, "magnetic_order": "none"}, "run_times": {"this_property": ["Our DFT code, r²SCAN single point with Bader charges (7 atoms, 722 k-points): 24 s on 4 vCPUs (AMD EPYC)."]}}